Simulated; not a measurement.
{"series": "Adsorption of oxidants on bare anatase TiO₂(101)", "what_changes": "the oxidant", "about": "These values are gathered from the members' own records, and the series may have further members that aren't given here. A pair of members is compared in the methods that have both. The methods disagree on it if two put it in opposite orders, each by more than any stated margin, and it's otherwise too close to tell if one is within that margin. Signs are counted likewise. A percentage is null where the mean size is within the margin. Agreement between methods doesn't show that they're right.", "quantities": [{"quantity": "adsorption energy, in eV", "methods_and_checks": ["Plane-wave PAW DFT, with one adsorbate in a periodic slab's cell. A learned potential proposed the poses, r²SCAN+rVV10 relaxed the best, and the other functionals took its lowest structure, which they relaxed again on metals and left as it was elsewhere, so another form may be lower in them. Each value is for the lowest structure found in which the adsorbate stays whole, counted from the clean slab and the free adsorbate, and is negative for binding. A member that reacted in every start, or in effect in its lowest structure, is missing. Reactions weren't searched for and no barrier was calculated, so a member with no remark on a lower product may be only metastable too. Members can also differ in their cell, as each one's coverage shows, and unlike surfaces in their slab's thickness and in how fully they're ended."], "members": [{"member": "H2O", "note": "0.9 per nm²; O bonded to the surface's Ti at 2.25 Å, hydrogen-bonded", "r²SCAN+rVV10": -1.04, "rev-vdW-DF2": -0.9, "RPBE-D3": -0.85, "HSE06-D3": -0.92, "ωB97M-V": -0.99}, {"member": "H2O2", "note": "0.9 per nm²; O bonded to the surface's Ti at 2.25 Å, hydrogen-bonded", "r²SCAN+rVV10": -1.09, "rev-vdW-DF2": -0.95, "RPBE-D3": -0.85, "HSE06-D3": -0.97, "ωB97M-V": -1.02}, {"member": "O2", "note": "0.9 per nm²; O bonded to the surface's Ti at 2.59 Å; its class is unchecked against measurements", "r²SCAN+rVV10": -0.25, "rev-vdW-DF2": -0.17, "RPBE-D3": -0.09, "HSE06-D3": -0.17, "ωB97M-V": -0.22}, {"member": "O3", "note": "0.9 per nm²; O bonded to the surface's Ti at 2.33 Å", "r²SCAN+rVV10": -0.6, "rev-vdW-DF2": -0.46, "RPBE-D3": -0.28, "HSE06-D3": -0.43, "ωB97M-V": -0.52}, {"member": "N2O", "note": "0.9 per nm²; N bonded to the surface's Ti at 2.50 Å", "r²SCAN+rVV10": -0.52, "rev-vdW-DF2": -0.4, "RPBE-D3": -0.34, "HSE06-D3": -0.46, "ωB97M-V": -0.48}], "agreement": {"margin": 0.05, "all methods": {"on_each_member's_sign": {"agree": 5, "disagree": 0}, "on_each_pair's_order": {"agree": 8, "disagree": 1, "too_close_to_tell": 1}}, "rev-vdW-DF2 against r²SCAN+rVV10": {"on_each_member's_sign": {"agree": 5, "disagree": 0}, "on_each_pair's_order": {"agree": 9, "disagree": 0, "too_close_to_tell": 1}, "mean_difference": 0.124, "mean_absolute_difference_as_percent_of_the_mean_size": 17.7, "mean_absolute_difference_in_changes_between_members_as_percent_of_their_mean_size": 6.4}, "RPBE-D3 against r²SCAN+rVV10": {"on_each_member's_sign": {"agree": 5, "disagree": 0}, "on_each_pair's_order": {"agree": 8, "disagree": 1, "too_close_to_tell": 1}, "mean_difference": 0.218, "mean_absolute_difference_as_percent_of_the_mean_size": 31.1, "mean_absolute_difference_in_changes_between_members_as_percent_of_their_mean_size": 17.3}, "HSE06-D3 against r²SCAN+rVV10": {"on_each_member's_sign": {"agree": 5, "disagree": 0}, "on_each_pair's_order": {"agree": 8, "disagree": 0, "too_close_to_tell": 2}, "mean_difference": 0.11, "mean_absolute_difference_as_percent_of_the_mean_size": 15.7, "mean_absolute_difference_in_changes_between_members_as_percent_of_their_mean_size": 11.8}, "ωB97M-V against r²SCAN+rVV10": {"on_each_member's_sign": {"agree": 5, "disagree": 0}, "on_each_pair's_order": {"agree": 8, "disagree": 0, "too_close_to_tell": 2}, "mean_difference": 0.054, "mean_absolute_difference_as_percent_of_the_mean_size": 7.7, "mean_absolute_difference_in_changes_between_members_as_percent_of_their_mean_size": 5.9}}}]}